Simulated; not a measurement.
{"material": "Fdd2 Au₂O₃(100) on R-3m YOF(0001)", "family": "junctions of semiconductors and insulators", "design": {"substrate": "YOF", "film": "Au2O3", "fit": 1}, "method": "One abrupt interface between two stoichiometric slabs in vacuum, at 0 K, with the film strained to the substrate. Indices are on the axes of each space group's standard setting. Each crystal was relaxed beforehand in r²SCAN+rVV10 in VASP. The learned potential PET-MAD ranked its faces and endings, and with D3 chose the arrangement, and but for magnetic metals and some other magnets set the film's thinning and inner displacements and each slab's far face, which DFT holds as they are. r²SCAN+rVV10 in our DFT code (PAW, 480 eV, dipole correction) relaxed up to 6 Å on each side of the interface, and the same atoms of each slab alone, for up to three pairs of endings. The values are those of the pair with the highest work of separation less the cost of its two cuts, which is the potential's less what the bare slabs gain in DFT. Band edges are those of the unstrained bulk crystals in HSE06, plus any spin–orbit shift from r²SCAN in VASP, lined up by the atoms' potentials in each slab's middle, and followed to the interface along any field there.", "check_against_measurements": {"summary": "The valence offsets were compared with published measurements on 103 pairs, whatever face was measured, and the conduction offsets on 40, many of them derived from measured gaps. They were 0.91 and 0.93 eV off (root mean square). Half of the valence offsets were within 0.38 eV, but 19 missed by over 1 eV, and the worst by 3.9 eV. Sorted afterwards, those with a face that is said to be made neutral by a partly filled plane, or with a warning of a field, did no better than predicting no change, and those with a gap of over 6 eV were about 1.2 eV off. The work and the dipole are unchecked. About a fifth of the library was added after this comparison: most of its magnets, ordered alloys and semimetals, every crystal of over 24 atoms, and those with Pr, Nd or a noble gas.", "properties": {"valence offset": {"bar": "missed, with a mean error in a change of 0.92 eV, against a bar of 0.35 and 1.76 for predicting no change", "least_change_taken_as_resolved": "0.95 eV"}, "conduction offset": {"bar": "missed, with a mean error in a change of 0.70 eV, against a bar of 0.35 and 1.42 for predicting no change", "least_change_taken_as_resolved": "0.95 eV"}}}, "known_limit": "Our DFT code often warns that a k-mesh, which is shifted off Γ, lacks the crystal's symmetry. For 107 bulk crystals with that warning, the HSE06 gaps were within 0.1 eV of VASP's. Its effect on the slabs is untested.", "warnings": ["Nothing tests how far the two crystals would react in time, or whether this interface could be grown. Other faces, endings or oxygen contents can give very different values."], "caution": "Some of these results are doubtful; see the notes after them.", "substrate": {"formula": "YOF", "space_group": "R-3m", "lattice_lengths_A": [3.786, 3.786, 18.832], "face": "(0001)", "cells_in_the_ending": 1, "outer_planes_before_relaxing": "F, Y at 1.0 Å, O at 1.6 Å", "on_the_relaxed_bare_face": "each element's outermost atom lies at a depth of 0.0 Å for F, 1.1 Å for Y and 1.6 Å for O", "hse06_gap_eV": 6.66, "r2scan_rvv10_gap_without_spin_orbit_coupling_eV": 5.47, "spin_orbit_coupling_included": true, "bare_ionisation_energy_eV": 7.54, "bare_electron_affinity_eV": 0.88}, "film": {"formula": "Au2O3", "space_group": "Fdd2", "lattice_lengths_A": [10.542, 12.862, 3.847], "face": "(100)", "cells_in_the_ending": 1, "outer_planes_before_relaxing": "Au, O₂ at 1.1 Å, O at 1.4 Å, Au₂ at 2.6 Å (the cut goes through a plane of Au₂, and leaves it partly filled, with Au)", "on_the_relaxed_bare_face": "each element's outermost atom lies at a depth of 0.0 Å for Au and 0.1 Å for O", "note": "The lattice lengths are the unstrained crystal's, and the bare levels the strained film's.", "hse06_gap_eV": 2.5, "r2scan_rvv10_gap_without_spin_orbit_coupling_eV": 1.28, "spin_orbit_coupling_included": true, "bare_ionisation_energy_eV": 7.67, "bare_electron_affinity_eV": 5.17}, "fit": "2 cells of Au₂O₃(100) on 4 of YOF(0001), with [001] along [1-210], in 49.7 Å² and 162 atoms; the film is strained by +2.0% and −1.6% in the plane and +0.0% along its normal", "values": {"valence_offset_eV": 0.09, "conduction_offset_eV": -4.07, "work_of_separation_J_per_m2": 0.39, "shortest_distance_across_A": 2.58, "interface_dipole_eV": 0.23, "alignment": "between types I and II, as the two valence edges are nearly level"}, "standard_errors": {}, "definitions": {"valence_offset_eV": "The film's valence edge less the substrate's.", "conduction_offset_eV": "The film's conduction edge less the substrate's.", "work_of_separation_J_per_m2": "The energy to part the interface into two relaxed slabs, with the film still strained.", "shortest_distance_across_A": "The shortest distance between an atom of the substrate and one of the film.", "interface_dipole_eV": "How far joining raises the film's levels against the substrate's, from where a common vacuum level puts them."}, "search": ["the learned potential PET-MAD, with D3's dispersion, relaxed 32 placings, and has a work of separation of 0.51 J/m² for this one", "YOF ends, before relaxing and in one cell of its face, in F, Y at 1.0 Å, O at 1.6 Å", "Au₂O₃ ends, before relaxing and in one cell of its face, in Au, O₂ at 1.1 Å, O at 1.4 Å, Au₂ at 2.6 Å (the cut goes through a plane of Au₂, and leaves it partly filled, with Au)"], "other_endings": [], "bonding": "shortest distance across 2.58 Å (Au–F, the film's atom first); contacts within 1.17 times their covalent radii and 0.7 Å of both atoms' shortest: none", "structure": {"cell_A": [[3.786, 0.0, 0.0], [0.0, 13.115, 0.0], [0.0, 0.0, 56.0]], "symbols": "F Y O O Y F F Y O O Y F F Y O O Y F F Y O O Y F F Y O O Y F F Y O O Y F F Y O O Y F F Y O O Y F F Y O O Y F F Y O O Y F F Y O O Y F F Y O O Y F Au O O O Au Au O O O Au Au O O O Au Au O O O Au Au O O O Au Au O O O Au Au O O O Au Au O O O Au Au O O O Au Au O O O Au Au O O O Au Au O O O Au Au O O O Au Au O O O Au Au O O O Au Au O O O Au Au O O O Au Au O O O Au", "substrate_atoms": 72, "positions_from_the_learned_potential_A": [[1.9, 1.1, 7.19], [0.0, 2.19, 8.26], [0.0, 0.0, 8.83], [0.0, 2.19, 10.51], [1.89, 3.28, 11.07], [1.89, 1.09, 12.13], [1.89, 3.28, 13.49], [1.89, 1.09, 14.54], [0.0, 2.19, 15.09], [1.89, 1.09, 16.81], [0.0, 2.19, 17.37], [0.0, 0.0, 18.41], [3.78, 2.18, 19.79], [1.91, 3.28, 20.84], [1.87, 1.09, 21.41], [1.93, 3.29, 23.08], [1.87, 1.11, 23.65], [0.03, 2.17, 24.67], [0.0, 4.38, 7.19], [1.89, 5.46, 8.26], [1.89, 3.28, 8.83], [1.89, 5.47, 10.51], [3.79, 6.56, 11.07], [0.0, 4.37, 12.13], [3.79, 6.56, 13.49], [0.0, 4.37, 14.54], [1.89, 5.46, 15.09], [3.79, 4.37, 16.81], [1.89, 5.46, 17.37], [1.89, 3.28, 18.41], [1.91, 5.47, 19.79], [0.02, 6.55, 20.84], [0.02, 4.36, 21.4], [0.03, 6.53, 23.06], [0.03, 4.36, 23.68], [1.98, 5.5, 24.65], [1.9, 7.65, 7.19], [0.0, 8.74, 8.26], [0.0, 6.56, 8.83], [0.0, 8.74, 10.51], [1.89, 9.84, 11.07], [1.89, 7.65, 12.13], [1.89, 9.84, 13.49], [1.89, 7.65, 14.54], [0.0, 8.74, 15.09], [1.89, 7.65, 16.81], [0.0, 8.74, 17.37], [0.0, 6.56, 18.41], [0.0, 8.75, 19.8], [1.88, 9.86, 20.87], [1.91, 7.66, 21.4], [1.86, 9.86, 23.13], [1.91, 7.66, 23.63], [3.75, 8.67, 24.63], [0.0, 10.93, 7.19], [1.89, 12.02, 8.26], [1.89, 9.84, 8.83], [1.89, 12.02, 10.51], [3.79, 0.0, 11.07], [0.0, 10.93, 12.13], [3.79, 13.12, 13.49], [0.0, 10.93, 14.54], [1.89, 12.02, 15.09], [3.79, 10.93, 16.81], [1.89, 12.02, 17.37], [1.89, 9.84, 18.41], [1.88, 12.02, 19.8], [3.77, 13.1, 20.87], [3.77, 10.92, 21.44], [3.76, 13.11, 23.11], [3.75, 10.91, 23.78], [1.81, 12.07, 24.68], [2.81, 4.56, 48.81], [3.01, 6.55, 48.59], [2.62, 2.58, 48.48], [0.91, 4.55, 48.22], [0.56, 6.28, 47.12], [1.36, 2.86, 46.99], [0.08, 7.82, 45.96], [1.8, 5.61, 45.71], [0.03, 3.36, 45.49], [1.46, 8.26, 44.48], [0.54, 4.97, 44.33], [1.03, 6.64, 43.31], [0.82, 2.29, 43.09], [2.92, 4.5, 42.87], [2.42, 6.17, 41.85], [3.37, 2.9, 41.69], [1.97, 7.78, 40.68], [3.65, 5.58, 40.45], [1.97, 3.36, 40.24], [3.37, 8.25, 39.22], [2.42, 4.97, 39.05], [2.92, 6.64, 38.04], [2.71, 2.29, 37.82], [1.03, 4.5, 37.6], [0.53, 6.17, 36.58], [1.48, 2.9, 36.42], [0.08, 7.78, 35.41], [1.76, 5.58, 35.18], [0.08, 3.36, 34.97], [1.48, 8.25, 33.95], [0.53, 4.97, 33.78], [1.03, 6.64, 32.77], [0.82, 2.29, 32.55], [2.92, 4.5, 32.33], [2.43, 6.17, 31.31], [3.36, 2.88, 31.17], [1.91, 7.78, 30.16], [3.67, 5.53, 29.92], [1.96, 3.31, 29.7], [3.25, 8.3, 28.68], [2.41, 4.86, 28.54], [2.77, 6.61, 27.47], [2.69, 2.01, 27.2], [1.03, 4.59, 27.09], [0.88, 6.59, 26.88], [0.91, 11.12, 48.81], [1.12, 13.1, 48.59], [0.73, 9.14, 48.48], [2.8, 11.1, 48.22], [2.45, 12.84, 47.12], [3.25, 9.42, 46.99], [1.97, 1.27, 45.96], [3.69, 12.17, 45.71], [1.92, 9.92, 45.49], [3.35, 1.71, 44.48], [2.43, 11.53, 44.33], [2.92, 0.08, 43.31], [2.71, 8.85, 43.09], [1.03, 11.06, 42.87], [0.53, 12.73, 41.85], [1.48, 9.45, 41.69], [0.08, 1.23, 40.68], [1.76, 12.13, 40.45], [0.08, 9.92, 40.24], [1.48, 1.69, 39.22], [0.53, 11.52, 39.05], [1.03, 0.08, 38.04], [0.82, 8.85, 37.82], [2.92, 11.06, 37.6], [2.42, 12.73, 36.58], [3.37, 9.45, 36.42], [1.97, 1.23, 35.41], [3.65, 12.13, 35.18], [1.97, 9.92, 34.97], [3.37, 1.69, 33.95], [2.42, 11.52, 33.78], [2.92, 0.08, 32.77], [2.71, 8.85, 32.55], [1.03, 11.06, 32.33], [0.54, 12.72, 31.3], [1.46, 9.45, 31.17], [0.05, 1.22, 30.14], [1.8, 12.09, 29.94], [0.12, 9.91, 29.65], [1.42, 1.71, 28.66], [0.69, 11.4, 28.45], [1.07, 0.04, 27.41], [0.76, 8.57, 27.23], [3.31, 11.18, 26.8], [2.98, 0.06, 26.79]], "relaxed_positions_A": [[1.9, 1.1, 7.19], [0.0, 2.19, 8.26], [0.0, 0.0, 8.83], [0.0, 2.19, 10.51], [1.89, 3.28, 11.07], [1.89, 1.09, 12.13], [1.89, 3.28, 13.49], [1.89, 1.09, 14.54], [0.0, 2.19, 15.09], [1.89, 1.09, 16.81], [0.0, 2.19, 17.37], [0.0, 0.0, 18.41], [3.78, 2.19, 19.77], [1.9, 3.3, 20.81], [1.87, 1.12, 21.39], [1.91, 3.34, 23.07], [1.87, 1.15, 23.61], [0.02, 2.19, 24.63], [0.0, 4.38, 7.19], [1.89, 5.46, 8.26], [1.89, 3.28, 8.83], [1.89, 5.47, 10.51], [3.79, 6.56, 11.07], [0.0, 4.37, 12.13], [3.79, 6.56, 13.49], [0.0, 4.37, 14.54], [1.89, 5.46, 15.09], [3.79, 4.37, 16.81], [1.89, 5.46, 17.37], [1.89, 3.28, 18.41], [1.9, 5.48, 19.77], [0.02, 6.58, 20.81], [0.01, 4.38, 21.37], [0.03, 6.56, 23.04], [0.02, 4.39, 23.63], [1.97, 5.58, 24.68], [1.9, 7.65, 7.19], [0.0, 8.74, 8.26], [0.0, 6.56, 8.83], [0.0, 8.74, 10.51], [1.89, 9.84, 11.07], [1.89, 7.65, 12.13], [1.89, 9.84, 13.49], [1.89, 7.65, 14.54], [0.0, 8.74, 15.09], [1.89, 7.65, 16.81], [0.0, 8.74, 17.37], [0.0, 6.56, 18.41], [0.0, 8.76, 19.77], [1.88, 9.88, 20.82], [1.91, 7.69, 21.37], [1.87, 9.9, 23.09], [1.91, 7.7, 23.58], [3.77, 8.71, 24.59], [0.0, 10.93, 7.19], [1.89, 12.02, 8.26], [1.89, 9.84, 8.83], [1.89, 12.02, 10.51], [3.79, 0.0, 11.07], [0.0, 10.93, 12.13], [3.79, 13.12, 13.49], [0.0, 10.93, 14.54], [1.89, 12.02, 15.09], [3.79, 10.93, 16.81], [1.89, 12.02, 17.37], [1.89, 9.84, 18.41], [1.88, 12.04, 19.78], [3.77, 13.13, 20.83], [3.78, 10.95, 21.4], [3.75, 13.13, 23.08], [3.76, 10.94, 23.69], [1.81, 12.13, 24.72], [2.82, 4.45, 48.83], [3.02, 6.43, 48.61], [2.63, 2.47, 48.5], [0.92, 4.43, 48.25], [0.57, 6.17, 47.14], [1.37, 2.75, 47.02], [0.09, 7.71, 45.98], [1.81, 5.49, 45.73], [0.04, 3.25, 45.51], [1.47, 8.15, 44.5], [0.55, 4.86, 44.36], [1.04, 6.53, 43.33], [0.83, 2.18, 43.12], [2.93, 4.39, 42.89], [2.44, 6.06, 41.88], [3.38, 2.78, 41.71], [1.99, 7.67, 40.7], [3.67, 5.46, 40.47], [1.99, 3.25, 40.26], [3.38, 8.13, 39.25], [2.44, 4.85, 39.07], [2.93, 6.53, 38.06], [2.72, 2.18, 37.85], [1.04, 4.39, 37.62], [0.54, 6.06, 36.61], [1.49, 2.78, 36.44], [0.09, 7.67, 35.43], [1.77, 5.46, 35.2], [0.09, 3.25, 34.99], [1.49, 8.13, 33.98], [0.54, 4.85, 33.8], [1.04, 6.53, 32.79], [0.83, 2.18, 32.57], [2.93, 4.39, 32.35], [2.44, 6.06, 31.34], [3.37, 2.76, 31.19], [1.93, 7.68, 30.18], [3.67, 5.44, 29.95], [1.98, 3.18, 29.73], [3.28, 8.16, 28.7], [2.43, 4.73, 28.57], [2.79, 6.47, 27.5], [2.65, 1.86, 27.19], [1.1, 4.44, 27.09], [0.9, 6.43, 26.93], [0.92, 11.0, 48.83], [1.13, 12.99, 48.61], [0.74, 9.03, 48.5], [2.81, 10.99, 48.25], [2.46, 12.72, 47.14], [3.27, 9.31, 47.02], [1.98, 1.15, 45.98], [3.7, 12.05, 45.73], [1.93, 9.81, 45.51], [3.36, 1.59, 44.5], [2.45, 11.41, 44.36], [2.93, -0.03, 43.33], [2.72, 8.73, 43.12], [1.04, 10.95, 42.89], [0.54, 12.62, 41.88], [1.49, 9.34, 41.71], [0.09, 1.11, 40.7], [1.77, 12.02, 40.47], [0.09, 9.8, 40.26], [1.49, 1.57, 39.25], [0.54, 11.41, 39.07], [1.04, -0.03, 38.06], [0.83, 8.73, 37.85], [2.93, 10.95, 37.62], [2.44, 12.62, 36.61], [3.38, 9.34, 36.44], [1.99, 1.11, 35.43], [3.67, 12.02, 35.2], [1.99, 9.8, 34.99], [3.38, 1.57, 33.98], [2.44, 11.41, 33.8], [2.93, -0.03, 32.79], [2.72, 8.73, 32.57], [1.04, 10.95, 32.35], [0.54, 12.61, 31.33], [1.48, 9.33, 31.19], [0.06, 1.11, 30.17], [1.8, 11.99, 29.96], [0.13, 9.78, 29.69], [1.42, 1.58, 28.69], [0.66, 11.29, 28.5], [1.03, -0.08, 27.47], [0.76, 8.4, 27.23], [3.28, 11.04, 26.88], [2.95, -0.1, 26.86]], "largest_force_eV_per_A": 0.062}, "notes_on_the_results": {"warnings": ["Alone, the slab of Au₂O₃ has states deep in its gap, as a face that isn't fully reconstructed does. Its bare levels, the dipole and the work may therefore be far from a real surface's, and so may the line-up where the crystals hardly bond."]}, "run_times": ["structure search with the learned potential PET-MAD and D3 (162 atoms): 699 s on 16 vCPUs (AMD EPYC).", "r²SCAN+rVV10 potentials and edges of a bulk crystal in our DFT code, 2 runs (6 to 10 atoms): 10 to 11 s each on 16 vCPUs (AMD EPYC).", "HSE06 band edges of a bulk crystal in our DFT code, 2 runs (6 to 10 atoms): 9 to 13 s each on 16 vCPUs (AMD EPYC).", "r²SCAN+rVV10 relaxation of a slab in our DFT code, 3 runs (72 to 162 atoms): 52 to 1,050 s each on 16 vCPUs (AMD EPYC).", "r²SCAN+rVV10 single point of a slab in our DFT code, 3 runs (72 to 162 atoms): 28 to 286 s each on 16 vCPUs (AMD EPYC)."]}